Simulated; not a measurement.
{"formula": "CoGaCr4S8", "space_group": "F-43m", "property": "effective masses", "method": {"name": "r²SCAN without spin–orbit coupling or phonons, as the bare bands' conductivity masses, averaged over each edge's carriers at 300 K", "program": "The DFT code and BoltzTraP2 26.3.1", "known_error": "We have no test on magnets or on bands as narrow as its holes', whose masses depend strongly on the functional, and whose real carriers often hop as small polarons."}, "notes": ["The distance to the next band is the least at one k-point, among the states within 0.1 eV of the edge.", "The masses are averaged over magnetic domains.", "The moments are held in their order, which a real crystal may have lost at 300 K. Another order, even of nearly the same energy, can halve or double a heavy mass.", "The remaining notes are on the crystal's structure and ground state.", "r²SCAN's large moments can open a gap in a chalcogenide or pnictide of Fe, Co or Ni that is really a metal, as FeSe is, though a real gap may also be over twice as wide.", "r²SCAN can choose the wrong magnetic order, or give one to a crystal that really has none."], "caution": "Some of these results are doubtful; see the notes after them.", "values": {"electron_mass_mₑ": 1.1, "electron_density_of_states_mass_mₑ": 0.94, "effective_density_of_conduction_states_at_300_K_per_cm3": 2.3e+19, "distance_to_the_next_conduction_band_of_its_spin_eV": 0.39, "hole_mass_mₑ": 3.7, "hole_density_of_states_mass_mₑ": 6.1, "effective_density_of_valence_states_at_300_K_per_cm3": 3.8e+20, "distance_to_the_next_valence_band_of_its_spin_eV": 0.43}, "structure": {"cell": {"a": 9.946}, "sites": [["Co", "4a", 0, 0, 0], ["Ga", "4c", 0.25, 0.25, 0.25], ["Cr", "16e", 0.6284, 0.6284, 0.6284], ["S", "16e", 0.3832, 0.3832, 0.3832], ["S", "16e", 0.8674, 0.8674, 0.8674]], "relaxed_in": "r²SCAN", "starting_structure": "a guess, made by putting other elements into another crystal's structure, and relaxing or resizing it with learned potentials"}, "ground_state": {"method": "r²SCAN", "program": "dft", "energy_above_hull_meV_per_atom": 0, "magnetic_order": "antiferromagnetic"}, "notes_on_the_results": {"notes": ["HSE06 puts a band edge in another valley, so the masses may differ from these.", "The gap of these bands, 0.44 eV, is well under HSE06's, 0.80, but HSE06 can overstate the gaps of such compounds, so either may be the nearer.", "The real crystal may be a metal, without these band edges.", "The magnetic cell is twice as large as the crystal's primitive cell. That folds the bands, so the next band can be the same one, brought from another wavevector.", "The remaining notes are on the crystal's structure and ground state.", "In its magnetic order, a distortion strains the crystal by up to 0.4% and shifts atoms by up to 0.06 Å, which is averaged out in the structure that is given."]}, "run_times": {"this_property": ["r²SCAN single point with band energies, 6 runs (28 atoms, 108 k-points, spin-polarised): from 18 s (bands at 1 k-point) to 4.1 min (bands at 320 k-points) on 16 vCPUs (AMD EPYC), summing to 13 min.", "BoltzTraP2, band interpolation and Boltzmann transport (28 atoms, 8 bands, 209 irreducible k-points): 4 s on 4 vCPUs (AMD EPYC).", "Together these used 3.4 vCPU-hours."]}}